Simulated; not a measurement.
{"material": "amorphous Si₅₈Sr₂₃Ta₁₉ oxide", "family": "silicate, aluminate and oxynitride glasses", "design": {"Al": 0, "Mg": 0, "Sr": 23, "La": 0, "Y": 0, "Sc": 0, "Ta": 19, "Ti": 0, "nitrogen": 0}, "nominal_atomic_percent": {"Si": 20.24, "Sr": 8.03, "Ta": 6.63, "O": 65.1}, "method": "One small cell of this glass, which a learned potential quenched from the melt. r²SCAN in the DFT code relaxed the atoms without spin, in a cell whose volume the potential had set, and HSE06 was run on the result. A gap lies between a cell's highest filled and lowest empty levels at Γ, so tail and defect states count. The formation energy is from the elements' crystals and O₂ and N₂ molecules, with no correction. The quench is many orders of magnitude faster than any real melt's, and the glass has no hydrogen or pores, so a deposited film may be denser or lighter. This composition may crystallise or unmix when it is really melted.", "check_against_measurements": "None of these values has been checked against measurements.", "atoms_in_the_cell": {"O": 53, "Si": 16, "Sr": 6, "Ta": 6}, "shows_crystalline_order": false, "formation_energy_ev_per_atom": -3.013, "r2scan_gap_ev": 4.34, "hse06_gap_ev": 5.528, "relaxation": {"converged": true, "steps": 10, "energy_change_ev": -0.225, "largest_force_left_ev_per_angstrom": 0.043}, "structure_from_the_learned_potential": {"cubic_cell_side_angstrom": 10.642, "positions_angstrom": {"O": [[8.063, 0.263, 1.556], [0.08, 3.291, 2.393], [3.829, 2.844, 0.987], [9.299, 7.845, 8.93], [2.997, 8.67, 0.868], [2.335, 6.079, 5.68], [10.638, 1.794, 7.589], [0.712, 6.303, 9.279], [2.372, 4.941, 10.606], [0.254, 9.863, 7.733], [7.218, 7.059, 4.791], [7.142, 6.178, 10.43], [5.057, 7.534, 10.494], [4.576, 0.842, 2.468], [0.623, 3.524, 9.443], [10.542, 0.397, 1.251], [8.73, 0.247, 6.849], [8.638, 4.821, 4.8], [0.397, 7.364, 6.902], [6.742, 9.159, 3.073], [1.213, 3.935, 4.572], [3.57, 3.74, 5.727], [5.231, 1.484, 5.371], [9.311, 9.282, 3.481], [5.717, 4.71, 6.997], [10.238, 4.996, 0.587], [6.468, 9.491, 5.598], [2.316, 2.082, 3.033], [9.006, 6.69, 2.737], [9.213, 0.529, 9.532], [4.74, 7.954, 4.553], [7.137, 2.574, 6.461], [9.274, 4.137, 7.863], [6.267, 6.523, 2.267], [2.867, 8.064, 8.874], [0.348, 8.104, 1.815], [4.846, 5.053, 0.735], [6.26, 1.495, 10.15], [2.569, 4.6, 2.447], [6.777, 7.377, 7.799], [6.127, 0.338, 7.806], [1.263, 4.073, 7.084], [2.222, 8.786, 5.722], [2.458, 0.648, 0.768], [6.057, 4.162, 3.969], [7.034, 9.553, 9.849], [1.672, 10.058, 3.209], [8.138, 4.196, 2.077], [0.277, 7.439, 4.404], [0.729, 9.219, 10.192], [4.526, 9.977, 9.658], [8.999, 2.496, 0.511], [7.828, 0.718, 4.171]], "Si": [[3.296, 1.509, 1.81], [0.044, 3.397, 7.929], [3.812, 8.594, 10.137], [0.819, 4.968, 10.145], [1.384, 7.442, 5.614], [7.995, 10.193, 3.053], [3.401, 4.401, 1.05], [2.121, 4.438, 5.792], [9.548, 3.779, 1.401], [9.232, 0.86, 0.5], [5.957, 0.105, 9.422], [9.859, 0.426, 8.039], [10.062, 7.83, 3.065], [6.277, 8.326, 4.434], [1.526, 3.489, 3.077], [5.804, 6.363, 0.754]], "Sr": [[3.837, 10.197, 4.375], [8.837, 6.226, 6.666], [4.533, 7.03, 6.802], [0.277, 10.364, 5.16], [6.379, 2.306, 1.844], [7.149, 3.447, 8.744]], "Ta": [[1.4, 9.739, 1.382], [6.95, 0.658, 6.093], [7.629, 5.529, 3.494], [0.806, 8.138, 8.729], [5.519, 3.447, 5.625], [7.525, 7.798, 9.379]]}}, "structure_relaxed_by_dft": {"cubic_cell_side_angstrom": 10.642, "positions_angstrom": {"O": [[8.048, 0.242, 1.545], [0.092, 3.223, 2.394], [3.839, 2.873, 0.988], [9.244, 7.835, 8.917], [3.007, 8.74, 0.891], [2.321, 6.072, 5.633], [10.632, 1.796, 7.611], [0.664, 6.329, 9.351], [2.368, 4.969, 10.583], [0.226, 9.851, 7.748], [7.246, 7.04, 4.799], [7.109, 6.204, 10.447], [5.069, 7.593, 10.478], [4.589, 0.834, 2.429], [0.642, 3.537, 9.438], [10.534, 0.368, 1.322], [8.694, 0.27, 6.914], [8.728, 4.864, 4.763], [0.445, 7.313, 6.934], [6.754, 9.137, 3.067], [1.179, 3.919, 4.557], [3.576, 3.772, 5.666], [5.228, 1.451, 5.372], [9.341, 9.287, 3.443], [5.727, 4.636, 7.009], [10.241, 4.96, 0.615], [6.466, 9.472, 5.578], [2.373, 2.104, 3.033], [8.993, 6.727, 2.711], [9.242, 0.524, 9.574], [4.765, 7.904, 4.532], [7.177, 2.582, 6.337], [9.294, 4.148, 7.854], [6.248, 6.548, 2.282], [2.808, 8.101, 8.918], [0.443, 8.079, 1.859], [4.805, 5.117, 0.74], [6.235, 1.503, 10.154], [2.53, 4.616, 2.425], [6.744, 7.344, 7.796], [6.115, 0.42, 7.808], [1.264, 4.076, 7.059], [2.227, 8.77, 5.694], [2.436, 0.674, 0.776], [6.117, 4.185, 4.013], [7.014, 9.563, 9.795], [1.684, 10.082, 3.236], [8.153, 4.192, 2.094], [0.233, 7.458, 4.442], [0.69, 9.206, 10.23], [4.501, 10.01, 9.631], [9.015, 2.473, 0.538], [7.838, 0.678, 4.175]], "Si": [[3.314, 1.525, 1.789], [0.059, 3.403, 7.933], [3.801, 8.635, 10.15], [0.806, 4.972, 10.167], [1.373, 7.438, 5.622], [8.003, 10.168, 3.043], [3.383, 4.425, 1.042], [2.116, 4.438, 5.754], [9.555, 3.751, 1.43], [9.255, 0.843, 0.538], [5.939, 0.122, 9.409], [9.848, 0.427, 8.064], [10.091, 7.823, 3.052], [6.293, 8.296, 4.415], [1.539, 3.481, 3.067], [5.783, 6.413, 0.781]], "Sr": [[3.85, 10.138, 4.34], [8.867, 6.258, 6.66], [4.525, 6.942, 6.742], [0.241, 10.374, 5.169], [6.382, 2.283, 1.845], [7.168, 3.355, 8.677]], "Ta": [[1.417, 9.763, 1.431], [6.918, 0.648, 6.074], [7.674, 5.543, 3.501], [0.762, 8.148, 8.781], [5.53, 3.427, 5.61], [7.471, 7.792, 9.37]]}}, "run_times": ["a learned potential's quench at 7 K/ps in LAMMPS, 4 melts to a run, 4 runs (398 to 402 atoms): 2,687 to 4,129 s each on 4 vCPUs (AMD EPYC).", "a learned potential's quench of 6 small cells in LAMMPS (81 atoms): 220 s on 4 vCPUs (AMD EPYC).", "r²SCAN relaxation, 6 runs (79 to 81 atoms): 52 to 96 s each on 16 vCPUs (Intel Xeon).", "r²SCAN single point, 6 runs (79 to 81 atoms): 6 to 24 s each on 16 vCPUs (AMD EPYC, Intel Xeon).", "HSE06 single point, 6 runs (79 to 81 atoms): 14 to 35 s each on 16 vCPUs (AMD EPYC, Intel Xeon)."]}